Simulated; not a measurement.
{"material": "Fm-3m VN(100) on Cmcm Sr₂Ta₂O₇(010)", "family": "metals on semiconductors and insulators", "design": {"substrate": "Sr2Ta2O7", "film": "VN", "fit": 1}, "method": "One abrupt interface between two stoichiometric slabs in vacuum, at 0 K, with the film strained to the substrate. Indices are on the axes of each space group's standard setting. Each crystal was relaxed beforehand in r²SCAN+rVV10 in VASP. The learned potential PET-MAD ranked its faces and endings, and with D3 chose the arrangement, and but for magnetic metals and some other magnets set the film's thinning and inner displacements and each slab's far face, which DFT holds as they are. r²SCAN+rVV10 in our DFT code (PAW, 480 eV, dipole correction) relaxed up to 6 Å on each side of the interface, and the same atoms of each slab alone, for up to three pairs of endings. The values are those of the pair with the highest work of separation less the cost of its two cuts, which is the potential's less what the bare slabs gain in DFT. Band edges are those of the unstrained bulk crystals in HSE06, plus any spin–orbit shift from r²SCAN in VASP, lined up by the atoms' potentials in each slab's middle, and followed to the interface along any field there.", "check_against_measurements": {"summary": "The barriers were compared with published measurements on 249 pairs, whatever face was measured and with a pair's two barriers related by its measured gap, and were 0.45 eV off for electrons and 0.53 for holes (root mean square), with the largest misses on wide gaps. Their differences between two substrates under one metal beat predicting none, though for electrons only narrowly without the gaps of over 5 eV, but those between two metals on one substrate didn't: they were 0.44 eV off against 0.38, though 70% of those measured at 0.2 eV or more had the right sign. The works were compared with those of 62 pairs, mostly from liquid drops on ceramics or glass and then raised by 28% (the median by which the solid metals' calculated surface energies exceed their liquids' measured surface tensions), and were 0.76 J/m² too high on average, most of all on nitrides, SiC and diamond, and their differences were worse than predicting none (1.04 against 0.54 J/m²). The dipole is unchecked. Where two metals' barriers were calculated to differ by 0.65 eV or more, the measured difference was typically a third of that, so a ranking of metals is the calculation's, and may not hold in real contacts. The 25 electron barriers that were calculated at 0.6 eV or less, with 1.5 eV or more for holes, were 0.5 eV too low on average. About a fifth of the library was added after this comparison: most of its magnets, ordered alloys and semimetals, every crystal of over 24 atoms, and those with Pr, Nd or a noble gas. Eleven electron barriers with those metals, seven of them Cr's, were then 0.77 eV off, or 0.43 without Cr on BN, which was 2.2 eV too low. Three more were stopped unfinished.", "properties": {"electron barrier": {"bar": "missed, with an error in a change of substrate of 0.63 eV, against a bar of 0.40 and 1.31 for predicting no change", "least_change_taken_as_resolved": "0.65 eV"}, "hole barrier": {"bar": "missed, with an error in a change of substrate of 0.80 eV, against a bar of 0.40 and 1.71 for predicting no change", "least_change_taken_as_resolved": "0.8 eV"}}, "failed": {"a barrier's change between two metals on one substrate": "an error of 0.44 eV, against a bar of 0.40 and 0.38 for predicting no change", "work of separation": "an error in a change of 1.04 J/m², against a bar of 0.45 and 0.54 for predicting no change"}}, "known_limit": "Against measurements of liquid metals on crystals with a gap, this method's works of separation did worse than predicting no change. They are those of ideal, clean faces, and can be many times the measured ones, above all on diamond, SiC and nitrides. Our DFT code often warns that a k-mesh, which is shifted off Γ, lacks the crystal's symmetry. For 107 bulk crystals with that warning, the HSE06 gaps were within 0.1 eV of VASP's. Its effect on the slabs is untested.", "warnings": ["VN is taken to have no magnetic order, and so has no spin here, whether or not r²SCAN would give it a moment.", "Nothing tests how far the two crystals would react in time, or whether this interface could be grown. Other faces, endings or oxygen contents can give very different values."], "caution": "Some of these results are doubtful; see the notes after them.", "substrate": {"formula": "Sr2Ta2O7", "space_group": "Cmcm", "lattice_lengths_A": [3.955, 27.185, 5.689], "face": "(010)", "cells_in_the_ending": 1, "outer_planes_before_relaxing": "SrO₂, TaO at 1.6 Å", "on_the_relaxed_bare_face": "each element's outermost atom lies at a depth of 0.0 Å for O, 0.5 Å for Sr and 1.2 Å for Ta", "hse06_gap_eV": 4.36, "r2scan_rvv10_gap_without_spin_orbit_coupling_eV": 3.43, "spin_orbit_coupling_included": true, "bare_ionisation_energy_eV": 7.55, "bare_electron_affinity_eV": 3.19}, "film": {"formula": "VN", "space_group": "Fm-3m", "lattice_lengths_A": [4.099, 4.099, 4.099], "face": "(100)", "cells_in_the_ending": 1, "outer_planes_before_relaxing": "VN, VN at 2.0 Å", "on_the_relaxed_bare_face": "each element's outermost atom lies at a depth of 0.0 Å for N and 0.3 Å for V", "note": "The lattice lengths are the unstrained crystal's, and the bare levels the strained film's.", "bare_work_function_eV": 3.78}, "fit": "8 cells of VN(100) on 3 of Sr₂Ta₂O₇(010), with [011] along [001], in 67.5 Å² and 228 atoms; the film is strained by +2.3% and −1.9% in the plane and +0.1% along its normal", "values": {"electron_barrier_eV": -0.0, "hole_barrier_eV": 4.36, "work_of_separation_J_per_m2": 1.06, "shortest_distance_across_A": 2.06, "interface_dipole_eV": 0.59}, "standard_errors": {"electron_barrier_eV": 0.2, "hole_barrier_eV": 0.2, "interface_dipole_eV": 0.2}, "definitions": {"electron_barrier_eV": "The substrate's conduction edge less the Fermi level.", "hole_barrier_eV": "The Fermi level less the substrate's valence edge.", "work_of_separation_J_per_m2": "The energy to part the interface into two relaxed slabs, with the film still strained.", "shortest_distance_across_A": "The shortest distance between an atom of the substrate and one of the film.", "interface_dipole_eV": "How far joining raises the film's levels against the substrate's, from where a common vacuum level puts them.", "standard_errors": "Rough allowances for tied endings, a field in a slab, charge in r²SCAN's bands or a semimetal's gap on the k-mesh. They aren't statistical, and leave out the method's own error."}, "search": ["the learned potential PET-MAD, with D3's dispersion, relaxed 32 placings, and has a work of separation of 1.22 J/m² for this one", "Sr₂Ta₂O₇ ends, before relaxing and in one cell of its face, in SrO₂, TaO at 1.6 Å", "VN ends, before relaxing and in one cell of its face, in VN, VN at 2.0 Å"], "other_endings": [], "bonding": "shortest distance across 2.06 Å (V–O, the film's atom first); contacts within 1.17 times their covalent radii and 0.7 Å of both atoms' shortest: V–O 8.9 per nm² at 2.06–2.26 Å, N–Sr 5.9 per nm² at 2.70–2.88 Å, V–Sr 3.0 per nm² at 3.22–3.23 Å", "structure": {"cell_A": [[0.0, 5.689, 0.0], [-11.865, 0.0, 0.0], [0.0, 0.0, 50.4]], "symbols": "Sr O O Ta O O O Ta Sr O O O O Sr Ta O O O Ta O O Sr Sr O O Ta O O O Ta Sr O O O O Sr Ta O O O Ta O O Sr Sr O O Ta O O O Ta Sr O O O O Sr Ta O O O Ta O O Sr Sr O O Ta O O O Ta Sr O O O O Sr Ta O O O Ta O O Sr Sr O O Ta O O O Ta Sr O O O O Sr Ta O O O Ta O O Sr Sr O O Ta O O O Ta Sr O O O O Sr Ta O O O Ta O O Sr V N V N V N V N V N V N V N V N V N V N V N V N V N V N V N V N V N V N V N V N V N V N V N V N V N V N V N V N V N V N V N V N V N V N V N V N V N V N V N V N V N V N V N V N V N V N V N V N", "substrate_atoms": 132, "positions_from_the_learned_potential_A": [[-7.91, 4.26, 7.18], [-5.93, 2.86, 6.68], [-5.93, 5.66, 6.69], [-5.93, 1.42, 7.8], [-7.91, 1.42, 8.16], [-5.94, 2.82, 9.52], [-5.93, 0.03, 9.53], [-5.93, 4.27, 10.75], [-7.9, 1.42, 10.76], [-7.91, 4.27, 10.96], [-5.93, 2.84, 12.24], [-5.93, 0.0, 12.24], [-3.95, 1.42, 13.52], [-3.95, 4.27, 13.7], [-5.93, 1.42, 13.74], [-5.93, 2.89, 14.95], [-5.93, 5.64, 14.95], [-3.95, 4.27, 16.3], [-5.93, 4.27, 16.59], [-5.93, 2.91, 17.86], [-5.93, 5.63, 17.86], [-3.95, 1.42, 18.03], [-5.93, 4.27, 20.04], [-7.91, 2.78, 20.21], [-7.91, 0.06, 20.21], [-7.91, 1.42, 21.48], [-5.93, 1.42, 21.77], [-3.95, 2.8, 23.13], [-3.95, 0.05, 23.13], [-7.91, 4.27, 24.34], [-5.93, 1.42, 24.38], [-5.93, 4.27, 24.55], [-7.91, 2.84, 25.83], [-7.91, 0.0, 25.83], [-5.92, 1.41, 27.2], [-5.91, 4.27, 27.21], [-7.91, 1.42, 27.25], [-7.89, 2.83, 28.57], [-7.93, 0.01, 28.56], [-5.96, 4.28, 29.73], [-7.91, 4.27, 30.08], [-4.24, 2.84, 31.37], [-4.26, 5.68, 31.38], [-6.04, 1.42, 30.54], [-3.95, 4.26, 7.18], [-1.98, 2.86, 6.68], [-1.98, 5.66, 6.69], [-1.98, 1.42, 7.8], [-3.95, 1.42, 8.16], [-1.98, 2.82, 9.52], [-1.98, 0.03, 9.53], [-1.97, 4.27, 10.75], [-3.95, 1.42, 10.76], [-3.95, 4.27, 10.96], [-1.98, 2.84, 12.24], [-1.98, 0.0, 12.24], [-0.0, 1.42, 13.52], [-0.0, 4.27, 13.7], [-1.98, 1.42, 13.74], [-1.98, 2.89, 14.95], [-1.98, 5.64, 14.95], [-0.0, 4.27, 16.3], [-1.98, 4.27, 16.59], [-1.98, 2.91, 17.86], [-1.98, 5.63, 17.86], [-0.0, 1.42, 18.03], [-1.98, 4.27, 20.04], [-3.95, 2.78, 20.21], [-3.95, 0.06, 20.21], [-3.95, 1.42, 21.48], [-1.98, 1.42, 21.77], [-0.0, 2.8, 23.13], [-0.0, 0.05, 23.13], [-3.95, 4.27, 24.34], [-1.98, 1.42, 24.38], [-1.98, 4.27, 24.55], [-3.95, 2.84, 25.83], [-3.95, 0.0, 25.83], [-1.98, 1.41, 27.1], [-1.98, 4.27, 27.28], [-3.94, 1.42, 27.29], [-3.88, 2.87, 28.58], [-3.88, 5.68, 28.59], [-1.98, 4.3, 30.15], [-4.01, 4.27, 30.2], [-11.64, 2.82, 31.36], [-11.53, 5.66, 31.38], [-1.96, 1.4, 30.91], [-11.86, 4.26, 7.18], [-9.89, 2.86, 6.68], [-9.89, 5.66, 6.69], [-9.89, 1.42, 7.8], [-11.86, 1.42, 8.16], [-9.89, 2.82, 9.52], [-9.89, 0.03, 9.53], [-9.88, 4.27, 10.75], [-11.86, 1.42, 10.76], [-11.86, 4.27, 10.96], [-9.89, 2.84, 12.24], [-9.89, 0.0, 12.24], [-7.91, 1.42, 13.52], [-7.91, 4.27, 13.7], [-9.89, 1.42, 13.74], [-9.89, 2.89, 14.95], [-9.89, 5.64, 14.95], [-7.91, 4.27, 16.3], [-9.89, 4.27, 16.59], [-9.89, 2.91, 17.86], [-9.89, 5.63, 17.86], [-7.91, 1.42, 18.03], [-9.89, 4.27, 20.04], [0.0, 2.78, 20.21], [0.0, 0.06, 20.21], [0.0, 1.42, 21.48], [-9.89, 1.42, 21.77], [-7.91, 2.8, 23.13], [-7.91, 0.05, 23.13], [0.0, 4.27, 24.34], [-9.89, 1.42, 24.38], [-9.89, 4.27, 24.55], [0.0, 2.84, 25.83], [0.0, 0.0, 25.83], [-9.9, 1.43, 27.2], [-9.91, 4.27, 27.22], [-0.02, 1.43, 27.29], [-0.09, 2.87, 28.58], [-0.06, 5.68, 28.59], [-9.87, 4.21, 29.73], [-11.81, 4.27, 30.2], [-7.89, 2.87, 31.33], [-7.92, 5.67, 31.32], [-9.78, 1.45, 30.55], [-0.54, 4.25, 43.48], [-10.91, 2.83, 43.72], [-2.01, 2.82, 41.68], [-0.53, 4.24, 41.57], [-0.54, 4.24, 39.54], [-2.02, 2.82, 39.54], [-1.95, 2.67, 37.6], [-0.53, 4.25, 37.55], [-0.43, 4.1, 35.54], [-2.06, 2.83, 35.61], [-1.94, 2.9, 33.78], [-0.56, 4.28, 33.52], [-9.44, 4.25, 43.48], [-7.95, 2.83, 43.72], [-10.91, 2.82, 41.68], [-9.43, 4.24, 41.57], [-9.43, 4.24, 39.54], [-10.92, 2.82, 39.54], [-10.79, 2.96, 37.55], [-9.28, 4.27, 37.44], [-9.29, 4.32, 35.27], [-10.76, 2.83, 35.46], [-11.15, 2.83, 33.48], [-9.48, 4.22, 33.26], [-6.47, 4.25, 43.48], [-4.98, 2.83, 43.72], [-7.95, 2.82, 41.68], [-6.46, 4.24, 41.57], [-6.47, 4.24, 39.54], [-7.95, 2.82, 39.54], [-7.91, 2.72, 37.58], [-6.52, 4.26, 37.46], [-6.63, 4.25, 35.27], [-7.92, 2.78, 35.38], [-7.94, 3.0, 33.36], [-6.36, 4.26, 33.35], [-3.5, 4.25, 43.48], [-2.02, 2.83, 43.72], [-4.98, 2.82, 41.68], [-3.5, 4.24, 41.57], [-3.5, 4.24, 39.54], [-4.98, 2.82, 39.54], [-4.97, 3.0, 37.57], [-3.39, 4.27, 37.56], [-3.58, 4.37, 35.57], [-4.97, 2.89, 35.47], [-4.74, 2.72, 33.46], [-3.38, 4.26, 33.56], [-0.54, 1.4, 43.48], [-10.91, 5.67, 43.72], [-2.01, 5.66, 41.68], [-0.53, 1.4, 41.57], [-0.54, 1.4, 39.54], [-2.02, 5.67, 39.54], [-1.96, 0.16, 37.62], [-0.37, 1.41, 37.53], [-0.45, 1.56, 35.5], [-1.95, 0.01, 35.61], [-1.98, 5.64, 33.79], [-0.58, 1.39, 33.5], [-9.44, 1.4, 43.48], [-7.95, 5.67, 43.72], [-10.91, 5.66, 41.68], [-9.43, 1.4, 41.57], [-9.43, 1.4, 39.54], [-10.92, 5.67, 39.54], [-10.8, 5.54, 37.59], [-9.43, 1.4, 37.46], [-9.38, 1.28, 35.25], [-10.88, 5.65, 35.46], [-10.82, 5.61, 33.48], [-9.49, 1.41, 33.27], [-6.47, 1.4, 43.48], [-4.98, 5.67, 43.72], [-7.95, 5.66, 41.68], [-6.46, 1.4, 41.57], [-6.47, 1.4, 39.54], [-7.95, 5.67, 39.54], [-7.87, 0.13, 37.6], [-6.37, 1.43, 37.47], [-6.29, 1.45, 35.24], [-7.86, 0.05, 35.42], [-7.96, 5.61, 33.37], [-6.33, 1.42, 33.27], [-3.5, 1.4, 43.48], [-2.02, 5.67, 43.72], [-4.98, 5.66, 41.68], [-3.5, 1.4, 41.57], [-3.5, 1.4, 39.54], [-4.98, 5.67, 39.54], [-4.98, 5.55, 37.55], [-3.55, 1.42, 37.51], [-3.6, 1.36, 35.43], [-5.05, 5.65, 35.47], [-4.74, 0.08, 33.47], [-3.27, 1.42, 33.41]], "relaxed_positions_A": [[-7.91, 4.26, 7.18], [-5.93, 2.86, 6.68], [-5.93, 5.66, 6.69], [-5.93, 1.42, 7.8], [-7.91, 1.42, 8.16], [-5.94, 2.82, 9.52], [-5.93, 0.03, 9.53], [-5.93, 4.27, 10.75], [-7.9, 1.42, 10.76], [-7.91, 4.27, 10.96], [-5.93, 2.84, 12.24], [-5.93, 0.0, 12.24], [-3.95, 1.42, 13.52], [-3.95, 4.27, 13.7], [-5.93, 1.42, 13.74], [-5.93, 2.89, 14.95], [-5.93, 5.64, 14.95], [-3.95, 4.27, 16.3], [-5.93, 4.27, 16.59], [-5.93, 2.91, 17.86], [-5.93, 5.63, 17.86], [-3.95, 1.42, 18.03], [-5.93, 4.27, 20.04], [-7.91, 2.78, 20.21], [-7.91, 0.06, 20.21], [-7.91, 1.42, 21.48], [-5.93, 1.42, 21.77], [-3.95, 2.8, 23.13], [-3.95, 0.05, 23.13], [-7.91, 4.27, 24.34], [-5.93, 1.42, 24.38], [-5.93, 4.27, 24.55], [-7.91, 2.84, 25.83], [-7.91, 0.0, 25.83], [-5.92, 1.41, 27.18], [-5.91, 4.28, 27.25], [-7.91, 1.43, 27.27], [-7.91, 2.8, 28.6], [-7.91, -0.05, 28.54], [-5.96, 4.2, 29.78], [-7.91, 4.3, 30.13], [-4.14, 2.84, 31.38], [-4.27, 5.67, 31.4], [-6.03, 1.49, 30.63], [-3.95, 4.26, 7.18], [-1.98, 2.86, 6.68], [-1.98, 5.66, 6.69], [-1.98, 1.42, 7.8], [-3.95, 1.42, 8.16], [-1.98, 2.82, 9.52], [-1.98, 0.03, 9.53], [-1.97, 4.27, 10.75], [-3.95, 1.42, 10.76], [-3.95, 4.27, 10.96], [-1.98, 2.84, 12.24], [-1.98, 0.0, 12.24], [0.0, 1.42, 13.52], [0.0, 4.27, 13.7], [-1.98, 1.42, 13.74], [-1.98, 2.89, 14.95], [-1.98, 5.64, 14.95], [0.0, 4.27, 16.3], [-1.98, 4.27, 16.59], [-1.98, 2.91, 17.86], [-1.98, 5.63, 17.86], [0.0, 1.42, 18.03], [-1.98, 4.27, 20.04], [-3.95, 2.78, 20.21], [-3.95, 0.06, 20.21], [-3.95, 1.42, 21.48], [-1.98, 1.42, 21.77], [0.0, 2.8, 23.13], [0.0, 0.05, 23.13], [-3.95, 4.27, 24.34], [-1.98, 1.42, 24.38], [-1.98, 4.27, 24.55], [-3.95, 2.84, 25.83], [-3.95, 0.0, 25.83], [-1.98, 1.38, 27.1], [-1.98, 4.29, 27.31], [-3.94, 1.43, 27.3], [-3.87, 2.87, 28.58], [-3.92, 5.66, 28.59], [-1.98, 4.34, 30.14], [-4.0, 4.29, 30.22], [-11.68, 2.83, 31.38], [-11.55, 5.67, 31.41], [-1.98, 1.4, 31.0], [-11.86, 4.26, 7.18], [-9.89, 2.86, 6.68], [-9.89, 5.66, 6.69], [-9.89, 1.42, 7.8], [-11.86, 1.42, 8.16], [-9.89, 2.82, 9.52], [-9.89, 0.03, 9.53], [-9.88, 4.27, 10.75], [-11.86, 1.42, 10.76], [-11.86, 4.27, 10.96], [-9.89, 2.84, 12.24], [-9.89, 0.0, 12.24], [-7.91, 1.42, 13.52], [-7.91, 4.27, 13.7], [-9.89, 1.42, 13.74], [-9.89, 2.89, 14.95], [-9.89, 5.64, 14.95], [-7.91, 4.27, 16.3], [-9.89, 4.27, 16.59], [-9.89, 2.91, 17.86], [-9.89, 5.63, 17.86], [-7.91, 1.42, 18.03], [-9.89, 4.27, 20.04], [0.0, 2.78, 20.21], [0.0, 0.06, 20.21], [0.0, 1.42, 21.48], [-9.89, 1.42, 21.77], [-7.91, 2.8, 23.13], [-7.91, 0.05, 23.13], [0.0, 4.27, 24.34], [-9.89, 1.42, 24.38], [-9.89, 4.27, 24.55], [0.0, 2.84, 25.83], [0.0, 0.0, 25.83], [-9.9, 1.41, 27.18], [-9.92, 4.28, 27.25], [-0.02, 1.43, 27.3], [-0.09, 2.86, 28.58], [-0.03, 5.65, 28.59], [-9.87, 4.2, 29.78], [-11.82, 4.28, 30.22], [-7.91, 2.9, 31.36], [-7.91, 5.7, 31.34], [-9.8, 1.49, 30.63], [-0.5, 4.28, 43.58], [-10.87, 2.86, 43.82], [-1.97, 2.85, 41.78], [-0.49, 4.27, 41.67], [-0.5, 4.28, 39.64], [-1.98, 2.85, 39.64], [-1.97, 2.65, 37.65], [-0.51, 4.26, 37.64], [-0.37, 4.13, 35.63], [-1.99, 2.88, 35.69], [-1.97, 2.93, 33.84], [-0.56, 4.28, 33.59], [-9.4, 4.28, 43.58], [-7.91, 2.86, 43.82], [-10.87, 2.85, 41.78], [-9.39, 4.27, 41.67], [-9.39, 4.28, 39.64], [-10.88, 2.85, 39.64], [-10.75, 2.98, 37.68], [-9.27, 4.3, 37.52], [-9.26, 4.41, 35.34], [-10.72, 2.87, 35.56], [-11.15, 2.79, 33.57], [-9.49, 4.26, 33.33], [-6.43, 4.28, 43.58], [-4.94, 2.86, 43.82], [-7.91, 2.85, 41.78], [-6.42, 4.27, 41.67], [-6.43, 4.28, 39.64], [-7.91, 2.85, 39.64], [-7.9, 2.79, 37.67], [-6.54, 4.3, 37.52], [-6.58, 4.4, 35.33], [-7.91, 2.87, 35.42], [-7.91, 3.13, 33.41], [-6.32, 4.27, 33.33], [-3.46, 4.28, 43.58], [-1.98, 2.86, 43.82], [-4.94, 2.85, 41.78], [-3.46, 4.27, 41.67], [-3.46, 4.28, 39.64], [-4.94, 2.85, 39.64], [-5.05, 2.98, 37.7], [-3.44, 4.26, 37.64], [-3.59, 4.16, 35.63], [-5.08, 2.89, 35.56], [-4.66, 2.79, 33.56], [-3.38, 4.29, 33.59], [-0.5, 1.43, 43.58], [-10.87, 5.7, 43.82], [-1.97, 5.69, 41.78], [-0.49, 1.43, 41.67], [-0.5, 1.43, 39.64], [-1.98, 5.7, 39.64], [-1.97, 0.17, 37.69], [-0.38, 1.43, 37.62], [-0.42, 1.55, 35.56], [-1.98, 0.02, 35.68], [-1.96, 5.62, 33.86], [-0.62, 1.38, 33.53], [-9.4, 1.43, 43.58], [-7.91, 5.7, 43.82], [-10.87, 5.69, 41.78], [-9.39, 1.43, 41.67], [-9.39, 1.43, 39.64], [-10.88, 5.7, 39.64], [-10.8, 5.55, 37.67], [-9.42, 1.44, 37.58], [-9.44, 1.35, 35.28], [-10.89, 5.68, 35.56], [-10.86, 5.6, 33.56], [-9.49, 1.45, 33.32], [-6.43, 1.43, 43.58], [-4.94, 5.7, 43.82], [-7.91, 5.69, 41.78], [-6.42, 1.43, 41.67], [-6.43, 1.43, 39.64], [-7.91, 5.7, 39.64], [-7.9, 0.16, 37.69], [-6.39, 1.45, 37.58], [-6.32, 1.43, 35.26], [-7.88, 0.16, 35.5], [-7.91, 5.68, 33.44], [-6.33, 1.45, 33.31], [-3.46, 1.43, 43.58], [-1.98, 5.7, 43.82], [-4.94, 5.69, 41.78], [-3.46, 1.43, 41.67], [-3.46, 1.43, 39.64], [-4.94, 5.7, 39.64], [-5.01, 5.55, 37.68], [-3.58, 1.43, 37.62], [-3.55, 1.53, 35.55], [-4.95, 5.69, 35.56], [-4.94, -0.08, 33.55], [-3.31, 1.38, 33.52]], "largest_force_eV_per_A": 0.071}, "notes_on_the_results": {"warnings": ["The Fermi level has reached r²SCAN's own conduction band, whose carriers hold it back, so the barriers are less sure. The edges are read just behind the relaxed atoms.", "A negative barrier's size isn't reliable, since the edges were corrected after the charge had settled, and the k-mesh misses the band's extremum. It means that there is little or no barrier, and that the other is about the gap."]}, "run_times": ["structure search with the learned potential PET-MAD and D3 (228 atoms): 654 s on 16 vCPUs (AMD EPYC).", "r²SCAN+rVV10 potentials and edges of a bulk crystal in our DFT code (22 atoms): 7 s on 16 vCPUs (AMD EPYC).", "HSE06 band edges of a bulk crystal in our DFT code (22 atoms): 16 s on 60 vCPUs (Intel Xeon).", "r²SCAN+rVV10 relaxation of a slab in our DFT code, 3 runs (96 to 228 atoms): 242 to 3,124 s each on 16 vCPUs (AMD EPYC).", "r²SCAN+rVV10 single point of a slab in our DFT code (228 atoms): 505 s on 60 vCPUs (Intel Xeon).", "r²SCAN+rVV10 single point of a slab in our DFT code, 2 runs (96 to 132 atoms): 95 to 253 s each on 16 vCPUs (AMD EPYC)."]}